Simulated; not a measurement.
{"material": "R-3m Sb(0001) on R3m InGaZnO₄(11-20)", "family": "metals on semiconductors and insulators", "design": {"substrate": "InGaZnO4", "film": "Sb", "fit": 1}, "method": "One abrupt interface between two stoichiometric slabs in vacuum, at 0 K, with the film strained to the substrate. Indices are on the axes of each space group's standard setting. Each crystal was relaxed beforehand in r²SCAN+rVV10 in VASP. The learned potential PET-MAD ranked its faces and endings, and with D3 chose the arrangement, and but for magnetic metals and some other magnets set the film's thinning and inner displacements and each slab's far face, which DFT holds as they are. r²SCAN+rVV10 in our DFT code (PAW, 480 eV, dipole correction) relaxed up to 6 Å on each side of the interface, and the same atoms of each slab alone, for up to three pairs of endings. The values are those of the pair with the highest work of separation less the cost of its two cuts, which is the potential's less what the bare slabs gain in DFT. Band edges are those of the unstrained bulk crystals in HSE06, plus any spin–orbit shift from r²SCAN in VASP, lined up by the atoms' potentials in each slab's middle, and followed to the interface along any field there.", "check_against_measurements": {"summary": "The barriers were compared with published measurements on 249 pairs, whatever face was measured and with a pair's two barriers related by its measured gap, and were 0.45 eV off for electrons and 0.53 for holes (root mean square), with the largest misses on wide gaps. Their differences between two substrates under one metal beat predicting none, though for electrons only narrowly without the gaps of over 5 eV, but those between two metals on one substrate didn't: they were 0.44 eV off against 0.38, though 70% of those measured at 0.2 eV or more had the right sign. The works were compared with those of 62 pairs, mostly from liquid drops on ceramics or glass and then raised by 28% (the median by which the solid metals' calculated surface energies exceed their liquids' measured surface tensions), and were 0.76 J/m² too high on average, most of all on nitrides, SiC and diamond, and their differences were worse than predicting none (1.04 against 0.54 J/m²). The dipole is unchecked. Where two metals' barriers were calculated to differ by 0.65 eV or more, the measured difference was typically a third of that, so a ranking of metals is the calculation's, and may not hold in real contacts. The 25 electron barriers that were calculated at 0.6 eV or less, with 1.5 eV or more for holes, were 0.5 eV too low on average. About a fifth of the library was added after this comparison: most of its magnets, ordered alloys and semimetals, every crystal of over 24 atoms, and those with Pr, Nd or a noble gas. Eleven electron barriers with those metals, seven of them Cr's, were then 0.77 eV off, or 0.43 without Cr on BN, which was 2.2 eV too low. Three more were stopped unfinished.", "properties": {"electron barrier": {"bar": "missed, with an error in a change of substrate of 0.63 eV, against a bar of 0.40 and 1.31 for predicting no change", "least_change_taken_as_resolved": "0.65 eV"}, "hole barrier": {"bar": "missed, with an error in a change of substrate of 0.80 eV, against a bar of 0.40 and 1.71 for predicting no change", "least_change_taken_as_resolved": "0.8 eV"}}, "failed": {"a barrier's change between two metals on one substrate": "an error of 0.44 eV, against a bar of 0.40 and 0.38 for predicting no change", "work of separation": "an error in a change of 1.04 J/m², against a bar of 0.45 and 0.54 for predicting no change"}}, "known_limit": "Against measurements of liquid metals on crystals with a gap, this method's works of separation did worse than predicting no change. They are those of ideal, clean faces, and can be many times the measured ones, above all on diamond, SiC and nitrides. Our DFT code often warns that a k-mesh, which is shifted off Γ, lacks the crystal's symmetry. For 107 bulk crystals with that warning, the HSE06 gaps were within 0.1 eV of VASP's. Its effect on the slabs is untested.", "warnings": ["InGaZnO₄ is a small ordered cell, which stands for a crystal whose mixed atoms are usually disordered. Its gap and band edges may differ from a random one's by a few tenths of an eV.", "Nothing tests how far the two crystals would react in time, or whether this interface could be grown. Other faces, endings or oxygen contents can give very different values."], "caution": "Some of these results are doubtful; see the notes after them.", "substrate": {"formula": "InGaZnO4", "space_group": "R3m", "lattice_lengths_A": [3.31, 3.31, 25.721], "face": "(11-20)", "cells_in_the_ending": 1, "outer_planes_before_relaxing": "InGaZnO₄, InGaZnO₄ at 1.7 Å", "on_the_relaxed_bare_face": "each element's outermost atom lies at a depth of 0.0 Å for O, 0.3 Å for In, 0.3 Å for Ga and 0.4 Å for Zn", "hse06_gap_eV": 2.99, "r2scan_rvv10_gap_without_spin_orbit_coupling_eV": 1.71, "spin_orbit_coupling_included": true, "bare_ionisation_energy_eV": 7.15, "bare_electron_affinity_eV": 4.16}, "film": {"formula": "Sb", "space_group": "R-3m", "lattice_lengths_A": [4.33, 4.33, 11.337], "face": "(0001)", "cells_in_the_ending": 1, "outer_planes_before_relaxing": "Sb, Sb at 1.5 Å", "note": "The lattice lengths are the unstrained crystal's, and the bare levels the strained film's.", "bare_work_function_eV": 4.32}, "fit": "6 cells of Sb(0001) on 2 of InGaZnO₄(11-20), with [2-1-10] along [1-10-1], in 98.3 Å² and 202 atoms; the film is strained by +2.1% and −1.2% in the plane and −0.7% along its normal", "values": {"electron_barrier_eV": 0.59, "hole_barrier_eV": 2.4, "work_of_separation_J_per_m2": 0.53, "shortest_distance_across_A": 2.09, "interface_dipole_eV": -0.43}, "standard_errors": {}, "definitions": {"electron_barrier_eV": "The substrate's conduction edge less the Fermi level.", "hole_barrier_eV": "The Fermi level less the substrate's valence edge.", "work_of_separation_J_per_m2": "The energy to part the interface into two relaxed slabs, with the film still strained.", "shortest_distance_across_A": "The shortest distance between an atom of the substrate and one of the film.", "interface_dipole_eV": "How far joining raises the film's levels against the substrate's, from where a common vacuum level puts them."}, "search": ["the learned potential PET-MAD, with D3's dispersion, relaxed 32 placings, and has a work of separation of 0.56 J/m² for this one", "InGaZnO₄ ends, before relaxing and in one cell of its face, in InGaZnO₄, InGaZnO₄ at 1.7 Å", "Sb ends, before relaxing and in one cell of its face, in Sb, Sb at 1.5 Å"], "other_endings": [], "bonding": "shortest distance across 2.09 Å (Sb–O, the film's atom first); contacts within 1.17 times their covalent radii and 0.7 Å of both atoms' shortest: Sb–O 1.0 per nm² at 2.09 Å, Sb–Zn 1.0 per nm² at 2.82 Å, Sb–In 2.0 per nm² at 2.85–3.19 Å, Sb–Ga 1.0 per nm² at 2.89 Å", "structure": {"cell_A": [[1.911, 8.574, 0.0], [-11.466, 0.0, 0.0], [0.0, 0.0, 46.08]], "symbols": "Zn In Ga O O O O Zn In Ga O O O O Zn In Ga O O O O Zn In Ga O O O O Zn In Ga O O O O Zn In Ga O O O O Zn In Ga O O O O Zn In Ga O O O O Zn In Ga O O O O Zn In Ga O O O O Zn In Ga O O O O Zn In Ga O O O O Zn In Ga O O O O Zn In Ga O O O O Zn In Ga O O O O Zn In Ga O O O O Zn In Ga O O O O Zn In Ga O O O O Zn In Ga O O O O Zn In Ga O O O O Zn In Ga O O O O Zn In Ga O O O O Sb Sb Sb Sb Sb Sb Sb Sb Sb Sb Sb Sb Sb Sb Sb Sb Sb Sb Sb Sb Sb Sb Sb Sb Sb Sb Sb Sb Sb Sb Sb Sb Sb Sb Sb Sb Sb Sb Sb Sb Sb Sb Sb Sb Sb Sb Sb Sb", "substrate_atoms": 154, "positions_from_the_learned_potential_A": [[-11.1, 0.28, 7.44], [-3.8, 3.44, 7.33], [-2.1, 6.02, 7.34], [-3.95, 5.73, 7.21], [-1.9, 7.83, 7.1], [-1.84, 4.18, 7.07], [0.31, 2.14, 7.18], [-0.9, 8.57, 8.72], [-0.93, 3.05, 8.74], [0.92, 6.09, 8.82], [-0.96, 6.1, 8.88], [1.03, 8.07, 8.71], [-4.85, 4.14, 9.05], [-2.82, 2.0, 8.74], [-9.53, 8.55, 10.49], [-3.82, 2.96, 10.5], [-1.92, 6.05, 10.5], [-3.82, 6.18, 10.48], [-1.86, 8.07, 10.43], [-1.95, 4.1, 10.46], [-0.02, 1.94, 10.47], [-2.87, 0.01, 12.13], [-0.96, 3.03, 12.13], [0.96, 6.06, 12.13], [-0.96, 6.07, 12.13], [0.96, 8.02, 12.13], [-4.78, 4.11, 12.13], [-2.87, 1.97, 12.13], [-0.0, 0.01, 13.78], [-3.82, 3.03, 13.78], [-1.91, 6.06, 13.78], [-3.82, 6.07, 13.78], [-1.91, 8.02, 13.78], [-1.91, 4.11, 13.78], [0.0, 1.97, 13.78], [-2.87, 0.01, 15.44], [-0.96, 3.03, 15.44], [0.96, 6.06, 15.44], [-0.96, 6.07, 15.44], [0.96, 8.02, 15.44], [-4.78, 4.11, 15.44], [-2.87, 1.97, 15.44], [-0.0, 0.01, 17.09], [-3.82, 3.03, 17.09], [-1.91, 6.06, 17.09], [-3.82, 6.07, 17.09], [-1.91, 8.02, 17.09], [-1.91, 4.11, 17.09], [0.0, 1.97, 17.09], [-2.87, 0.01, 18.75], [-0.96, 3.03, 18.75], [0.96, 6.06, 18.75], [-0.96, 6.07, 18.75], [0.96, 8.02, 18.75], [-4.78, 4.11, 18.75], [-2.87, 1.97, 18.75], [-11.43, 0.01, 20.35], [-3.82, 3.01, 20.38], [-1.9, 6.05, 20.37], [-3.8, 6.12, 20.38], [-1.87, 8.08, 20.46], [-1.92, 4.08, 20.44], [0.0, 1.99, 20.4], [-2.81, 0.13, 22.08], [-0.86, 3.05, 22.11], [0.96, 6.1, 22.06], [-0.93, 6.0, 21.98], [0.95, 8.11, 22.01], [-4.9, 4.1, 21.87], [-2.81, 2.16, 22.27], [-11.28, 0.0, 23.53], [-3.93, 3.37, 23.64], [-1.94, 6.13, 23.55], [-3.7, 5.6, 23.51], [-1.83, 7.97, 23.7], [-1.39, 4.49, 24.26], [0.16, 1.97, 23.67], [-5.37, 0.28, 7.44], [-9.53, 3.44, 7.33], [-7.84, 6.02, 7.34], [-9.68, 5.73, 7.21], [-7.63, 7.83, 7.1], [-7.58, 4.18, 7.07], [-5.42, 2.14, 7.18], [-6.64, 8.57, 8.72], [-6.66, 3.05, 8.74], [-4.81, 6.09, 8.82], [-6.7, 6.1, 8.88], [-4.71, 8.07, 8.71], [0.88, 4.14, 9.05], [-8.55, 2.0, 8.74], [-3.8, 8.55, 10.49], [-9.55, 2.96, 10.5], [-7.65, 6.05, 10.5], [-9.55, 6.18, 10.48], [-7.6, 8.07, 10.43], [-7.68, 4.1, 10.46], [-5.75, 1.94, 10.47], [-8.6, 0.01, 12.13], [-6.69, 3.03, 12.13], [-4.78, 6.06, 12.13], [-6.69, 6.07, 12.13], [-4.78, 8.02, 12.13], [-10.51, 4.11, 12.13], [-8.6, 1.97, 12.13], [-5.73, 0.01, 13.78], [-9.55, 3.03, 13.78], [-7.64, 6.06, 13.78], [-9.55, 6.07, 13.78], [-7.64, 8.02, 13.78], [-7.64, 4.11, 13.78], [-5.73, 1.97, 13.78], [-8.6, 0.01, 15.44], [-6.69, 3.03, 15.44], [-4.78, 6.06, 15.44], [-6.69, 6.07, 15.44], [-4.78, 8.02, 15.44], [-10.51, 4.11, 15.44], [-8.6, 1.97, 15.44], [-5.73, 0.01, 17.09], [-9.55, 3.03, 17.09], [-7.64, 6.06, 17.09], [-9.55, 6.07, 17.09], [-7.64, 8.02, 17.09], [-7.64, 4.11, 17.09], [-5.73, 1.97, 17.09], [-8.6, 0.01, 18.75], [-6.69, 3.03, 18.75], [-4.78, 6.06, 18.75], [-6.69, 6.07, 18.75], [-4.78, 8.02, 18.75], [-10.51, 4.11, 18.75], [-8.6, 1.97, 18.75], [-3.8, 8.55, 20.37], [-9.55, 3.02, 20.38], [-7.65, 6.05, 20.38], [-9.55, 6.1, 20.4], [-7.62, 8.04, 20.42], [-7.66, 4.09, 20.39], [-5.73, 1.93, 20.39], [-6.65, 8.51, 22.12], [-6.73, 3.03, 22.08], [-4.78, 6.03, 22.02], [-6.68, 6.1, 22.01], [-4.7, 7.98, 22.14], [-10.47, 4.12, 22.03], [-8.58, 1.92, 22.06], [-5.45, 0.23, 23.43], [-9.51, 3.06, 23.65], [-7.82, 6.06, 23.59], [-9.67, 6.22, 23.7], [-7.55, 7.93, 23.77], [-7.73, 4.16, 23.68], [-5.63, 2.07, 23.65], [-1.5, 2.56, 39.01], [-0.78, 0.16, 37.52], [-3.25, 0.61, 35.2], [-0.62, 6.78, 33.72], [-0.82, 0.12, 31.48], [-3.29, 0.59, 29.98], [-1.46, 2.44, 27.59], [-0.88, 0.0, 26.11], [-5.64, 1.13, 39.01], [-3.01, 7.31, 37.52], [-5.48, 7.75, 35.2], [-4.76, 5.35, 33.72], [-3.05, 7.27, 31.48], [-5.51, 7.74, 30.0], [-5.78, 1.02, 27.72], [-3.19, 7.21, 26.27], [-7.87, 8.28, 39.01], [-7.15, 5.88, 37.52], [-9.62, 6.32, 35.2], [-8.9, 3.92, 33.72], [-7.19, 5.84, 31.48], [-9.65, 6.3, 29.99], [-8.01, 8.22, 27.66], [-7.21, 5.78, 26.35], [-0.55, 6.85, 39.01], [0.18, 4.45, 37.52], [-2.3, 4.89, 35.2], [-1.57, 2.5, 33.72], [0.14, 4.41, 31.48], [-2.32, 4.85, 30.0], [-0.62, 6.63, 27.5], [-0.05, 4.28, 25.79], [-4.69, 5.42, 39.01], [-3.96, 3.02, 37.52], [-6.44, 3.46, 35.2], [-5.71, 1.07, 33.72], [-4.0, 2.98, 31.48], [-6.57, 3.45, 29.93], [-4.77, 5.38, 27.84], [-4.01, 2.96, 26.44], [-8.83, 3.99, 39.01], [-8.1, 1.59, 37.52], [-10.58, 2.04, 35.2], [-7.94, 8.21, 33.72], [-8.14, 1.55, 31.48], [-10.6, 2.01, 30.01], [-8.81, 3.85, 27.74], [-8.23, 1.5, 26.14]], "relaxed_positions_A": [[-11.1, 0.28, 7.44], [-3.8, 3.44, 7.33], [-2.1, 6.02, 7.34], [-3.95, 5.73, 7.21], [-1.9, 7.83, 7.1], [-1.84, 4.18, 7.07], [0.31, 2.14, 7.18], [-0.9, 8.57, 8.72], [-0.93, 3.05, 8.74], [0.92, 6.09, 8.82], [-0.96, 6.1, 8.88], [1.03, 8.07, 8.71], [-4.85, 4.14, 9.05], [-2.82, 2.0, 8.74], [-9.53, 8.55, 10.49], [-3.82, 2.96, 10.5], [-1.92, 6.05, 10.5], [-3.82, 6.18, 10.48], [-1.86, 8.07, 10.43], [-1.95, 4.1, 10.46], [-0.02, 1.94, 10.47], [-2.87, 0.01, 12.13], [-0.96, 3.03, 12.13], [0.96, 6.06, 12.13], [-0.96, 6.07, 12.13], [0.96, 8.02, 12.13], [-4.78, 4.11, 12.13], [-2.87, 1.97, 12.13], [0.0, 0.01, 13.78], [-3.82, 3.03, 13.78], [-1.91, 6.06, 13.78], [-3.82, 6.07, 13.78], [-1.91, 8.02, 13.78], [-1.91, 4.11, 13.78], [0.0, 1.97, 13.78], [-2.87, 0.01, 15.44], [-0.96, 3.03, 15.44], [0.96, 6.06, 15.44], [-0.96, 6.07, 15.44], [0.96, 8.02, 15.44], [-4.78, 4.11, 15.44], [-2.87, 1.97, 15.44], [0.0, 0.01, 17.09], [-3.82, 3.03, 17.09], [-1.91, 6.06, 17.09], [-3.82, 6.07, 17.09], [-1.91, 8.02, 17.09], [-1.91, 4.11, 17.09], [0.0, 1.97, 17.09], [-2.87, 0.01, 18.75], [-0.96, 3.03, 18.75], [0.96, 6.06, 18.75], [-0.96, 6.07, 18.75], [0.96, 8.02, 18.75], [-4.78, 4.11, 18.75], [-2.87, 1.97, 18.75], [-11.43, 0.03, 20.36], [-3.82, 3.0, 20.39], [-1.91, 6.05, 20.37], [-3.8, 6.12, 20.37], [-1.87, 8.07, 20.45], [-1.92, 4.08, 20.43], [0.0, 1.99, 20.4], [-2.81, 0.13, 22.09], [-0.87, 3.04, 22.12], [0.96, 6.08, 22.06], [-0.93, 5.99, 21.97], [0.94, 8.1, 21.98], [-4.89, 4.1, 21.87], [-2.81, 2.15, 22.26], [-11.29, -0.04, 23.54], [-3.92, 3.38, 23.65], [-1.94, 6.11, 23.54], [-3.72, 5.61, 23.51], [-1.82, 7.94, 23.7], [-1.41, 4.45, 24.22], [0.16, 1.93, 23.64], [-5.37, 0.28, 7.44], [-9.53, 3.44, 7.33], [-7.84, 6.02, 7.34], [-9.68, 5.73, 7.21], [-7.63, 7.83, 7.1], [-7.58, 4.18, 7.07], [-5.42, 2.14, 7.18], [-6.64, 8.57, 8.72], [-6.66, 3.05, 8.74], [-4.81, 6.09, 8.82], [-6.7, 6.1, 8.88], [-4.71, 8.07, 8.71], [0.88, 4.14, 9.05], [-8.55, 2.0, 8.74], [-3.8, 8.55, 10.49], [-9.55, 2.96, 10.5], [-7.65, 6.05, 10.5], [-9.55, 6.18, 10.48], [-7.6, 8.07, 10.43], [-7.68, 4.1, 10.46], [-5.75, 1.94, 10.47], [-8.6, 0.01, 12.13], [-6.69, 3.03, 12.13], [-4.78, 6.06, 12.13], [-6.69, 6.07, 12.13], [-4.78, 8.02, 12.13], [-10.51, 4.11, 12.13], [-8.6, 1.97, 12.13], [-5.73, 0.01, 13.78], [-9.55, 3.03, 13.78], [-7.64, 6.06, 13.78], [-9.55, 6.07, 13.78], [-7.64, 8.02, 13.78], [-7.64, 4.11, 13.78], [-5.73, 1.97, 13.78], [-8.6, 0.01, 15.44], [-6.69, 3.03, 15.44], [-4.78, 6.06, 15.44], [-6.69, 6.07, 15.44], [-4.78, 8.02, 15.44], [-10.51, 4.11, 15.44], [-8.6, 1.97, 15.44], [-5.73, 0.01, 17.09], [-9.55, 3.03, 17.09], [-7.64, 6.06, 17.09], [-9.55, 6.07, 17.09], [-7.64, 8.02, 17.09], [-7.64, 4.11, 17.09], [-5.73, 1.97, 17.09], [-8.6, 0.01, 18.75], [-6.69, 3.03, 18.75], [-4.78, 6.06, 18.75], [-6.69, 6.07, 18.75], [-4.78, 8.02, 18.75], [-10.51, 4.11, 18.75], [-8.6, 1.97, 18.75], [-3.81, 8.56, 20.38], [-9.55, 3.02, 20.39], [-7.65, 6.05, 20.39], [-9.55, 6.09, 20.39], [-7.62, 8.03, 20.41], [-7.66, 4.09, 20.39], [-5.73, 1.94, 20.38], [-6.65, 8.51, 22.12], [-6.72, 3.03, 22.08], [-4.78, 6.03, 22.02], [-6.68, 6.09, 22.01], [-4.7, 7.98, 22.13], [-10.47, 4.11, 22.05], [-8.57, 1.92, 22.04], [-5.44, 0.22, 23.44], [-9.5, 3.01, 23.65], [-7.81, 6.05, 23.6], [-9.67, 6.24, 23.69], [-7.55, 7.91, 23.76], [-7.74, 4.16, 23.66], [-5.61, 2.06, 23.63], [-1.51, 2.61, 39.08], [-0.78, 0.21, 37.58], [-3.26, 0.66, 35.27], [-0.62, 6.83, 33.79], [-0.82, 0.17, 31.54], [-3.28, 0.63, 30.02], [-1.42, 2.51, 27.61], [-0.91, 0.06, 26.14], [-5.65, 1.18, 39.08], [-3.01, 7.36, 37.58], [-5.49, 7.8, 35.27], [-4.76, 5.4, 33.79], [-3.05, 7.32, 31.54], [-5.52, 7.78, 30.05], [-5.82, 1.1, 27.78], [-3.23, 7.29, 26.29], [-7.88, 8.33, 39.08], [-7.15, 5.93, 37.58], [-9.63, 6.37, 35.27], [-8.9, 3.97, 33.79], [-7.19, 5.89, 31.54], [-9.64, 6.35, 30.04], [-8.04, 8.26, 27.72], [-7.23, 5.81, 26.42], [-0.55, 6.9, 39.08], [0.17, 4.5, 37.58], [-2.3, 4.94, 35.27], [-1.58, 2.55, 33.79], [0.13, 4.46, 31.54], [-2.32, 4.9, 30.04], [-0.65, 6.65, 27.51], [0.0, 4.31, 25.74], [-4.69, 5.47, 39.08], [-3.97, 3.07, 37.58], [-6.44, 3.52, 35.27], [-5.72, 1.12, 33.79], [-4.01, 3.03, 31.54], [-6.52, 3.5, 29.98], [-4.78, 5.43, 27.9], [-4.0, 3.0, 26.48], [-8.83, 4.04, 39.08], [-8.11, 1.64, 37.58], [-10.58, 2.09, 35.27], [-7.95, 8.26, 33.79], [-8.15, 1.6, 31.54], [-10.58, 2.06, 30.05], [-8.98, 3.96, 27.82], [-8.27, 1.61, 26.24]], "largest_force_eV_per_A": 0.045}, "notes_on_the_results": {"warnings": ["Sb has few states at its Fermi level, which its faces, strain or doping can therefore move, and it's calculated without spin–orbit coupling.", "The crystals have begun to react or mix, and the values include that. These atoms have lost at least half of their shortest bonds to their own crystal, and are bonded to the other: 1 O of InGaZnO₄ (from In to Sb)."]}, "run_times": ["structure search with the learned potential PET-MAD and D3 (202 atoms): 498 s on 16 vCPUs (AMD EPYC).", "r²SCAN+rVV10 potentials and edges of a bulk crystal in our DFT code (7 atoms): 7 s on 16 vCPUs (AMD EPYC).", "HSE06 band edges of a bulk crystal in our DFT code (7 atoms): 10 s on 16 vCPUs (AMD EPYC).", "r²SCAN+rVV10 relaxation of a slab in our DFT code, 3 runs (48 to 202 atoms): 32 to 761 s each on 16 vCPUs (AMD EPYC, Intel Xeon).", "r²SCAN+rVV10 single point of a slab in our DFT code, 2 runs (154 to 202 atoms): 138 to 442 s each on 60 vCPUs (AMD EPYC, Intel Xeon).", "r²SCAN+rVV10 single point of a slab in our DFT code (48 atoms): 91 s on 16 vCPUs (AMD EPYC)."]}